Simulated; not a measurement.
{"material": "Fm-3m CrN(100) on R-3m SrCN₂(01-12)", "family": "junctions of semiconductors and insulators", "design": {"substrate": "SrCN2", "film": "CrN", "fit": 1}, "method": "One abrupt interface between two stoichiometric slabs in vacuum, at 0 K, with the film strained to the substrate. Indices are on the axes of each space group's standard setting. Each crystal was relaxed beforehand in r²SCAN+rVV10 in VASP. The learned potential PET-MAD ranked its faces and endings, and with D3 chose the arrangement, and but for magnetic metals and some other magnets set the film's thinning and inner displacements and each slab's far face, which DFT holds as they are. r²SCAN+rVV10 in our DFT code (PAW, 480 eV, dipole correction) relaxed up to 6 Å on each side of the interface, and the same atoms of each slab alone, for up to three pairs of endings. The values are those of the pair with the highest work of separation less the cost of its two cuts, which is the potential's less what the bare slabs gain in DFT. Band edges are those of the unstrained bulk crystals in HSE06, plus any spin–orbit shift from r²SCAN in VASP, lined up by the atoms' potentials in each slab's middle, and followed to the interface along any field there.", "check_against_measurements": {"summary": "The valence offsets were compared with published measurements on 103 pairs, whatever face was measured, and the conduction offsets on 40, many of them derived from measured gaps. They were 0.91 and 0.93 eV off (root mean square). Half of the valence offsets were within 0.38 eV, but 19 missed by over 1 eV, and the worst by 3.9 eV. Sorted afterwards, those with a face that is said to be made neutral by a partly filled plane, or with a warning of a field, did no better than predicting no change, and those with a gap of over 6 eV were about 1.2 eV off. The work and the dipole are unchecked. About a fifth of the library was added after this comparison: most of its magnets, ordered alloys and semimetals, every crystal of over 24 atoms, and those with Pr, Nd or a noble gas.", "properties": {"valence offset": {"bar": "missed, with a mean error in a change of 0.92 eV, against a bar of 0.35 and 1.76 for predicting no change", "least_change_taken_as_resolved": "0.95 eV"}, "conduction offset": {"bar": "missed, with a mean error in a change of 0.70 eV, against a bar of 0.35 and 1.42 for predicting no change", "least_change_taken_as_resolved": "0.95 eV"}}}, "known_limit": "Our DFT code often warns that a k-mesh, which is shifted off Γ, lacks the crystal's symmetry. For 107 bulk crystals with that warning, the HSE06 gaps were within 0.1 eV of VASP's. Its effect on the slabs is untested.", "warnings": ["Real CrN has another antiferromagnetic order than this one.", "HSE06 can miss a magnet's gap by over 1 eV. It makes those of iron(III)'s and chromium(III)'s oxides too wide, and those of manganese(II)'s compounds too narrow.", "Nothing tests how far the two crystals would react in time, or whether this interface could be grown. Other faces, endings or oxygen contents can give very different values."], "caution": "Some of these results are doubtful; see the notes after them.", "substrate": {"formula": "SrCN2", "space_group": "R-3m", "lattice_lengths_A": [3.952, 3.952, 15.122], "face": "(01-12)", "cells_in_the_ending": 1, "outer_planes_before_relaxing": "N, SrC at 0.5 Å, N at 1.0 Å", "on_the_relaxed_bare_face": "each element's outermost atom lies at a depth of 0.0 Å for N, 0.4 Å for C and 0.4 Å for Sr", "hse06_gap_eV": 4.41, "r2scan_rvv10_gap_without_spin_orbit_coupling_eV": 3.46, "spin_orbit_coupling_included": true, "bare_ionisation_energy_eV": 5.08, "bare_electron_affinity_eV": 0.67}, "film": {"formula": "CrN", "space_group": "Fm-3m", "lattice_lengths_A": [4.15, 4.15, 4.15], "face": "(100)", "cells_in_the_ending": 1, "outer_planes_before_relaxing": "Cr₂N₂, Cr₂N₂ at 2.1 Å", "on_the_relaxed_bare_face": "each element's outermost atom lies at a depth of 0.0 Å for N and 0.1 Å for Cr", "space_group_note": "The group is that without the spins. The cell was relaxed in a magnetic order of lower symmetry.", "note": "The lattice lengths are the unstrained crystal's, and the bare levels the strained film's.", "hse06_gap_eV": 1.62, "r2scan_rvv10_gap_without_spin_orbit_coupling_eV": 0.29, "spin_orbit_coupling_included": false, "bare_ionisation_energy_eV": 4.83, "bare_electron_affinity_eV": 3.21}, "fit": "4 cells of CrN(100) on 3 of SrCN₂(01-12), with [01-1] along [01-1-1], in 65.6 Å² and 248 atoms; the film is strained by −0.7% and −4.0% in the plane and +2.6% along its normal", "values": {"valence_offset_eV": 1.39, "conduction_offset_eV": -1.4, "work_of_separation_J_per_m2": 0.89, "shortest_distance_across_A": 2.16, "interface_dipole_eV": 1.14, "alignment": "straddling (type I), with the lower conduction edge in CrN and the higher valence edge in CrN"}, "standard_errors": {}, "definitions": {"valence_offset_eV": "The film's valence edge less the substrate's.", "conduction_offset_eV": "The film's conduction edge less the substrate's.", "work_of_separation_J_per_m2": "The energy to part the interface into two relaxed slabs, with the film still strained.", "shortest_distance_across_A": "The shortest distance between an atom of the substrate and one of the film.", "interface_dipole_eV": "How far joining raises the film's levels against the substrate's, from where a common vacuum level puts them."}, "search": ["the learned potential PET-MAD, with D3's dispersion, relaxed 32 placings, and has a work of separation of 0.74 J/m² for this one", "SrCN₂ ends, before relaxing and in one cell of its face, in N, SrC at 0.5 Å, N at 1.0 Å", "CrN ends, before relaxing and in one cell of its face, in Cr₂N₂, Cr₂N₂ at 2.1 Å", "the potential has no spin, and was given Al in place of Cr", "in the search, magnetic CrN kept its bulk's structure throughout"], "other_endings": [], "bonding": "shortest distance across 2.16 Å (Cr–N, the film's atom first); contacts within 1.17 times their covalent radii and 0.7 Å of both atoms' shortest: Cr–N 3.0 per nm² at 2.16 Å, N–Sr 4.6 per nm² at 2.68–2.90 Å, Cr–Sr 6.1 per nm² at 3.29–3.30 Å", "magnetism": ["bulk CrN is antiferromagnetic, with 2.8 µB on Cr, which came lowest from 3 collinear starts in VASP's r²SCAN before it was relaxed, by 23 meV for each magnetic atom; longer and non-collinear orders weren't tried, and the real crystal's may differ", "in our DFT code's spheres, which differ from VASP's, its magnetic atoms nearest the interface have 2.2 to 2.3 µB on Cr, against 2.3 µB on Cr at the bare face; inside the slab they have 2.3 µB on Cr", "CrN's cells are counted as magnetic ones, and its slab's moments needn't cancel", "with spins started as in the bulk, the joined cell has 0.2 µB, and its parts 0.0"], "moments_of_the_structures_atoms_bohr_magnetons": [0.0, 0.0, 0.0, 0.0, -0.0, 0.0, 0.0, 0.0, 0.0, -0.0, 0.0, -0.0, -0.0, 0.0, 0.0, -0.0, 0.0, -0.0, -0.0, 0.0, 0.0, 0.0, 0.0, -0.01, 0.0, 0.0, -0.0, -0.0, -0.0, -0.0, 0.0, 0.0, -0.0, 0.0, 0.0, 0.0, -0.0, -0.0, 0.0, -0.0, 0.0, -0.0, 0.0, 0.0, 0.0, -0.0, 0.0, -0.01, -0.0, 0.0, -0.0, 0.0, -0.0, -0.0, 0.0, 0.0, -0.0, 0.0, 0.0, -0.0, 0.0, 0.0, 0.0, 0.0, 0.0, 0.0, -0.0, 0.0, 0.0, 0.0, -0.0, -0.0, 2.34, -0.01, -2.34, 0.01, 2.29, 0.04, -2.29, -0.04, 2.3, -0.0, -2.3, 0.0, 2.3, -0.0, -2.3, 0.0, 2.3, 0.0, -2.3, -0.0, 2.3, 0.0, -2.3, 0.0, 2.3, 0.0, -2.3, -0.0, 2.29, 0.0, -2.29, -0.0, 2.28, 0.0, -2.28, 0.01, 2.22, -0.01, -2.25, 0.03, 2.22, -0.0, -2.18, 0.0, 2.34, -0.01, -2.34, 0.01, 2.28, 0.04, -2.28, -0.04, 2.3, -0.0, -2.3, 0.0, 2.3, -0.0, -2.3, 0.0, 2.3, 0.0, -2.3, -0.0, 2.3, 0.0, -2.3, 0.0, 2.3, 0.0, -2.3, -0.0, 2.3, 0.0, -2.29, -0.0, 2.28, 0.0, -2.28, 0.01, 2.24, -0.01, -2.27, 0.03, 2.34, 0.01, -2.25, -0.01, 2.34, -0.01, -2.34, 0.01, 2.29, 0.04, -2.29, -0.04, 2.3, -0.0, -2.3, 0.0, 2.3, -0.0, -2.3, 0.0, 2.3, 0.0, -2.3, -0.0, 2.3, -0.0, -2.3, 0.0, 2.3, 0.0, -2.3, -0.0, 2.29, 0.01, -2.29, -0.01, 2.28, 0.0, -2.27, 0.01, 2.22, -0.03, -2.25, 0.03, 2.33, -0.0, -2.25, 0.0, 2.34, -0.01, -2.34, 0.01, 2.28, 0.04, -2.28, -0.04, 2.3, -0.0, -2.3, 0.0, 2.3, -0.0, -2.3, 0.0, 2.3, 0.0, -2.3, -0.0, 2.3, 0.0, -2.3, 0.0, 2.3, 0.0, -2.3, -0.0, 2.29, 0.01, -2.29, -0.01, 2.28, 0.0, -2.27, 0.0, 2.21, -0.03, -2.23, 0.03, 2.21, -0.01, -2.18, 0.02], "structure": {"cell_A": [[0.0, 5.533, 0.0], [-11.857, 0.0, 0.0], [0.0, 0.0, 53.76]], "symbols": "N Sr C N N Sr C N N Sr C N N Sr C N N Sr C N N Sr C N N Sr C N N Sr C N N Sr C N N Sr C N N Sr C N N Sr C N N Sr C N N Sr C N N Sr C N N Sr C N N Sr C N N Sr C N Cr N Cr N Cr N Cr N Cr N Cr N Cr N Cr N Cr N Cr N Cr N Cr N Cr N Cr N Cr N Cr N Cr N Cr N Cr N Cr N Cr N Cr N Cr N Cr N Cr N Cr N Cr N Cr N Cr N Cr N Cr N Cr N Cr N Cr N Cr N Cr N Cr N Cr N Cr N Cr N Cr N Cr N Cr N Cr N Cr N Cr N Cr N Cr N Cr N Cr N Cr N Cr N Cr N Cr N Cr N Cr N Cr N Cr N Cr N Cr N Cr N Cr N Cr N Cr N Cr N Cr N Cr N Cr N Cr N Cr N Cr N Cr N Cr N Cr N Cr N Cr N Cr N Cr N Cr N Cr N Cr N Cr N Cr N Cr N Cr N Cr N Cr N Cr N", "substrate_atoms": 72, "positions_from_the_learned_potential_A": [[-3.95, 2.3, 6.89], [-5.93, 3.84, 7.29], [-7.9, 1.14, 7.24], [-7.9, 5.49, 7.63], [-5.93, 3.76, 9.85], [-7.9, 5.4, 10.29], [-5.93, 2.62, 10.33], [-5.93, 1.5, 10.81], [-3.95, 5.19, 12.92], [-5.93, 1.3, 13.43], [-7.9, 4.07, 13.43], [-7.9, 2.94, 13.94], [-5.93, 1.07, 16.04], [-7.9, 2.71, 16.55], [-5.93, 5.48, 16.55], [-5.93, 4.35, 17.06], [-3.95, 2.5, 19.18], [-5.91, 4.14, 19.66], [-7.88, 1.42, 19.62], [-7.83, 0.27, 20.07], [-5.93, 4.08, 22.41], [-7.83, 0.33, 22.61], [-5.82, 2.94, 22.85], [-5.72, 1.8, 23.29], [-11.85, 2.3, 6.89], [-1.97, 3.84, 7.29], [-3.95, 1.14, 7.24], [-3.95, 5.49, 7.63], [-1.98, 3.76, 9.85], [-3.95, 5.4, 10.29], [-1.98, 2.62, 10.33], [-1.98, 1.5, 10.81], [-0.0, 5.19, 12.92], [-1.98, 1.3, 13.43], [-3.95, 4.07, 13.43], [-3.95, 2.94, 13.94], [-1.98, 1.07, 16.04], [-3.95, 2.71, 16.55], [-1.98, 5.48, 16.55], [-1.98, 4.35, 17.06], [-11.84, 2.56, 19.18], [-1.98, 4.14, 19.66], [-3.95, 1.37, 19.65], [-3.94, 0.24, 20.13], [-1.95, 4.07, 22.41], [-3.93, 0.17, 22.72], [-2.05, 2.93, 22.86], [-2.14, 1.8, 23.3], [-7.9, 2.3, 6.89], [-9.88, 3.84, 7.29], [-11.85, 1.14, 7.24], [-11.85, 5.49, 7.63], [-9.88, 3.76, 9.85], [-11.86, 5.4, 10.29], [-9.88, 2.62, 10.33], [-9.88, 1.5, 10.81], [-7.9, 5.19, 12.92], [-9.88, 1.3, 13.43], [0.0, 4.07, 13.43], [-11.86, 2.94, 13.94], [-9.88, 1.07, 16.04], [0.0, 2.71, 16.55], [-9.88, 5.48, 16.55], [-9.88, 4.35, 17.06], [-7.91, 2.56, 19.18], [-9.87, 4.2, 19.67], [-0.02, 1.41, 19.62], [-0.06, 0.27, 20.07], [-9.87, 4.29, 22.38], [-0.05, 0.32, 22.61], [-9.87, 3.07, 22.59], [-9.87, 1.86, 22.76], [-2.43, 5.5, 46.87], [-0.95, 4.12, 46.87], [-2.43, 2.74, 46.87], [-0.95, 1.35, 46.87], [-0.95, 4.02, 44.74], [-2.43, 2.64, 44.74], [-0.95, 1.25, 44.74], [-2.43, 5.4, 44.74], [-2.43, 2.54, 42.62], [-0.95, 1.15, 42.62], [-2.43, 5.3, 42.62], [-0.95, 3.92, 42.62], [-0.95, 1.05, 40.49], [-2.43, 5.2, 40.49], [-0.95, 3.82, 40.49], [-2.43, 2.44, 40.49], [-2.43, 5.1, 38.36], [-0.95, 3.72, 38.36], [-2.43, 2.34, 38.36], [-0.95, 0.95, 38.36], [-0.95, 3.62, 36.24], [-2.43, 2.24, 36.24], [-0.95, 0.85, 36.24], [-2.43, 5.0, 36.24], [-2.43, 2.13, 34.11], [-0.95, 0.75, 34.11], [-2.43, 4.9, 34.11], [-0.95, 3.52, 34.11], [-0.95, 0.65, 31.98], [-2.43, 4.8, 31.98], [-0.95, 3.42, 31.98], [-2.43, 2.03, 31.98], [-2.43, 4.7, 29.86], [-0.95, 3.32, 29.86], [-2.43, 1.93, 29.86], [-0.95, 0.55, 29.86], [-0.95, 3.22, 27.73], [-2.43, 1.83, 27.73], [-0.95, 0.45, 27.73], [-2.43, 4.6, 27.73], [-11.33, 1.73, 25.61], [-0.95, 0.35, 25.61], [-11.33, 4.5, 25.61], [-0.95, 3.12, 25.61], [-5.4, 5.5, 46.87], [-3.92, 4.12, 46.87], [-5.4, 2.74, 46.87], [-3.92, 1.35, 46.87], [-3.92, 4.02, 44.74], [-5.4, 2.64, 44.74], [-3.92, 1.25, 44.74], [-5.4, 5.4, 44.74], [-5.4, 2.54, 42.62], [-3.92, 1.15, 42.62], [-5.4, 5.3, 42.62], [-3.92, 3.92, 42.62], [-3.92, 1.05, 40.49], [-5.4, 5.2, 40.49], [-3.92, 3.82, 40.49], [-5.4, 2.44, 40.49], [-5.4, 5.1, 38.36], [-3.92, 3.72, 38.36], [-5.4, 2.34, 38.36], [-3.92, 0.95, 38.36], [-3.92, 3.62, 36.24], [-5.4, 2.24, 36.24], [-3.92, 0.85, 36.24], [-5.4, 5.0, 36.24], [-5.4, 2.13, 34.11], [-3.92, 0.75, 34.11], [-5.4, 4.9, 34.11], [-3.92, 3.52, 34.11], [-3.92, 0.65, 31.98], [-5.4, 4.8, 31.98], [-3.92, 3.42, 31.98], [-5.4, 2.03, 31.98], [-5.4, 4.7, 29.86], [-3.92, 3.32, 29.86], [-5.4, 1.93, 29.86], [-3.92, 0.55, 29.86], [-3.92, 3.22, 27.73], [-5.4, 1.83, 27.73], [-3.92, 0.45, 27.73], [-5.4, 4.6, 27.73], [-2.43, 1.73, 25.61], [-3.92, 0.35, 25.61], [-2.43, 4.5, 25.61], [-3.92, 3.12, 25.61], [-8.36, 5.5, 46.87], [-6.88, 4.12, 46.87], [-8.36, 2.74, 46.87], [-6.88, 1.35, 46.87], [-6.88, 4.02, 44.74], [-8.36, 2.64, 44.74], [-6.88, 1.25, 44.74], [-8.36, 5.4, 44.74], [-8.36, 2.54, 42.62], [-6.88, 1.15, 42.62], [-8.36, 5.3, 42.62], [-6.88, 3.92, 42.62], [-6.88, 1.05, 40.49], [-8.36, 5.2, 40.49], [-6.88, 3.82, 40.49], [-8.36, 2.44, 40.49], [-8.36, 5.1, 38.36], [-6.88, 3.72, 38.36], [-8.36, 2.34, 38.36], [-6.88, 0.95, 38.36], [-6.88, 3.62, 36.24], [-8.36, 2.24, 36.24], [-6.88, 0.85, 36.24], [-8.36, 5.0, 36.24], [-8.36, 2.13, 34.11], [-6.88, 0.75, 34.11], [-8.36, 4.9, 34.11], [-6.88, 3.52, 34.11], [-6.88, 0.65, 31.98], [-8.36, 4.8, 31.98], [-6.88, 3.42, 31.98], [-8.36, 2.03, 31.98], [-8.36, 4.7, 29.86], [-6.88, 3.32, 29.86], [-8.36, 1.93, 29.86], [-6.88, 0.55, 29.86], [-6.88, 3.22, 27.73], [-8.36, 1.83, 27.73], [-6.88, 0.45, 27.73], [-8.36, 4.6, 27.73], [-5.4, 1.73, 25.61], [-6.88, 0.35, 25.61], [-5.4, 4.5, 25.61], [-6.88, 3.12, 25.61], [-11.33, 5.5, 46.87], [-9.84, 4.12, 46.87], [-11.33, 2.74, 46.87], [-9.84, 1.35, 46.87], [-9.84, 4.02, 44.74], [-11.33, 2.64, 44.74], [-9.84, 1.25, 44.74], [-11.33, 5.4, 44.74], [-11.33, 2.54, 42.62], [-9.84, 1.15, 42.62], [-11.33, 5.3, 42.62], [-9.84, 3.92, 42.62], [-9.84, 1.05, 40.49], [-11.33, 5.2, 40.49], [-9.84, 3.82, 40.49], [-11.33, 2.44, 40.49], [-11.33, 5.1, 38.36], [-9.84, 3.72, 38.36], [-11.33, 2.34, 38.36], [-9.84, 0.95, 38.36], [-9.84, 3.62, 36.24], [-11.33, 2.24, 36.24], [-9.84, 0.85, 36.24], [-11.33, 5.0, 36.24], [-11.33, 2.13, 34.11], [-9.84, 0.75, 34.11], [-11.33, 4.9, 34.11], [-9.84, 3.52, 34.11], [-9.84, 0.65, 31.98], [-11.33, 4.8, 31.98], [-9.84, 3.42, 31.98], [-11.33, 2.03, 31.98], [-11.33, 4.7, 29.86], [-9.84, 3.32, 29.86], [-11.33, 1.93, 29.86], [-9.84, 0.55, 29.86], [-9.84, 3.22, 27.73], [-11.33, 1.83, 27.73], [-9.84, 0.45, 27.73], [-11.33, 4.6, 27.73], [-8.36, 1.73, 25.61], [-9.84, 0.35, 25.61], [-8.36, 4.5, 25.61], [-9.84, 3.12, 25.61]], "relaxed_positions_A": [[-3.95, 2.3, 6.89], [-5.93, 3.84, 7.29], [-7.9, 1.14, 7.24], [-7.9, 5.49, 7.63], [-5.93, 3.76, 9.85], [-7.9, 5.4, 10.29], [-5.93, 2.62, 10.33], [-5.93, 1.5, 10.81], [-3.95, 5.19, 12.92], [-5.93, 1.3, 13.43], [-7.9, 4.07, 13.43], [-7.9, 2.94, 13.94], [-5.93, 1.07, 16.04], [-7.9, 2.71, 16.55], [-5.93, 5.48, 16.55], [-5.93, 4.35, 17.06], [-3.95, 2.49, 19.16], [-5.93, 4.13, 19.65], [-7.88, 1.4, 19.64], [-7.84, 0.27, 20.11], [-5.96, 3.98, 22.29], [-7.86, 0.22, 22.71], [-5.84, 2.86, 22.75], [-5.73, 1.72, 23.22], [-11.85, 2.3, 6.89], [-1.97, 3.84, 7.29], [-3.95, 1.14, 7.24], [-3.95, 5.49, 7.63], [-1.98, 3.76, 9.85], [-3.95, 5.4, 10.29], [-1.98, 2.62, 10.33], [-1.98, 1.5, 10.81], [0.0, 5.19, 12.92], [-1.98, 1.3, 13.43], [-3.95, 4.07, 13.43], [-3.95, 2.94, 13.94], [-1.98, 1.07, 16.04], [-3.95, 2.71, 16.55], [-1.98, 5.48, 16.55], [-1.98, 4.35, 17.06], [-11.83, 2.54, 19.16], [-1.97, 4.13, 19.64], [-3.95, 1.36, 19.64], [-3.95, 0.23, 20.12], [-1.94, 3.98, 22.28], [-3.95, 0.04, 22.72], [-2.05, 2.85, 22.75], [-2.15, 1.72, 23.22], [-7.9, 2.3, 6.89], [-9.88, 3.84, 7.29], [-11.85, 1.14, 7.24], [-11.85, 5.49, 7.63], [-9.88, 3.76, 9.85], [-11.86, 5.4, 10.29], [-9.88, 2.62, 10.33], [-9.88, 1.5, 10.81], [-7.9, 5.19, 12.92], [-9.88, 1.3, 13.43], [0.0, 4.07, 13.43], [-11.86, 2.94, 13.94], [-9.88, 1.07, 16.04], [0.0, 2.71, 16.55], [-9.88, 5.48, 16.55], [-9.88, 4.35, 17.06], [-7.92, 2.54, 19.16], [-9.88, 4.2, 19.68], [-0.02, 1.4, 19.63], [-0.06, 0.27, 20.11], [-9.87, 4.16, 22.31], [-0.04, 0.21, 22.71], [-9.88, 2.95, 22.56], [-9.89, 1.76, 22.8], [-2.44, 5.44, 46.62], [-0.96, 4.06, 46.62], [-2.44, 2.68, 46.62], [-0.96, 1.29, 46.62], [-0.96, 3.96, 44.49], [-2.44, 2.58, 44.49], [-0.96, 1.19, 44.49], [-2.44, 5.34, 44.49], [-2.44, 2.48, 42.37], [-0.96, 1.09, 42.37], [-2.44, 5.24, 42.37], [-0.96, 3.86, 42.37], [-0.96, 0.99, 40.24], [-2.44, 5.14, 40.24], [-0.96, 3.76, 40.24], [-2.44, 2.38, 40.24], [-2.44, 5.04, 38.12], [-0.96, 3.66, 38.12], [-2.44, 2.28, 38.12], [-0.96, 0.89, 38.12], [-0.96, 3.56, 35.99], [-2.44, 2.18, 35.99], [-0.96, 0.79, 35.99], [-2.44, 4.94, 35.99], [-2.44, 2.08, 33.86], [-0.96, 0.69, 33.86], [-2.44, 4.84, 33.86], [-0.96, 3.46, 33.86], [-0.96, 0.59, 31.74], [-2.44, 4.74, 31.74], [-0.96, 3.36, 31.74], [-2.44, 1.98, 31.74], [-2.45, 4.62, 29.66], [-0.97, 3.24, 29.67], [-2.45, 1.87, 29.64], [-0.97, 0.48, 29.66], [-0.97, 3.11, 27.58], [-2.44, 1.75, 27.53], [-0.97, 0.36, 27.56], [-2.45, 4.53, 27.53], [-11.3, 1.65, 25.61], [-0.91, 0.24, 25.45], [-11.3, 4.36, 25.65], [-0.92, 3.02, 25.54], [-5.41, 5.44, 46.62], [-3.92, 4.06, 46.62], [-5.41, 2.68, 46.62], [-3.92, 1.29, 46.62], [-3.92, 3.96, 44.49], [-5.41, 2.58, 44.49], [-3.92, 1.19, 44.49], [-5.41, 5.34, 44.49], [-5.41, 2.48, 42.37], [-3.92, 1.09, 42.37], [-5.41, 5.24, 42.37], [-3.92, 3.86, 42.37], [-3.92, 0.99, 40.24], [-5.41, 5.14, 40.24], [-3.92, 3.76, 40.24], [-5.41, 2.38, 40.24], [-5.41, 5.04, 38.12], [-3.92, 3.66, 38.12], [-5.41, 2.28, 38.12], [-3.92, 0.89, 38.12], [-3.92, 3.56, 35.99], [-5.41, 2.18, 35.99], [-3.92, 0.79, 35.99], [-5.41, 4.94, 35.99], [-5.41, 2.08, 33.86], [-3.92, 0.69, 33.86], [-5.41, 4.84, 33.86], [-3.92, 3.46, 33.86], [-3.92, 0.59, 31.74], [-5.41, 4.74, 31.74], [-3.92, 3.36, 31.74], [-5.41, 1.98, 31.74], [-5.4, 4.62, 29.66], [-3.92, 3.24, 29.66], [-5.4, 1.87, 29.64], [-3.92, 0.48, 29.64], [-3.92, 3.11, 27.51], [-5.4, 1.75, 27.53], [-3.92, 0.37, 27.51], [-5.4, 4.53, 27.53], [-2.4, 1.64, 25.36], [-3.93, 0.24, 25.39], [-2.41, 4.37, 25.55], [-3.93, 3.03, 25.47], [-8.37, 5.44, 46.62], [-6.89, 4.06, 46.62], [-8.37, 2.68, 46.62], [-6.89, 1.29, 46.62], [-6.89, 3.96, 44.49], [-8.37, 2.58, 44.49], [-6.89, 1.19, 44.49], [-8.37, 5.34, 44.49], [-8.37, 2.48, 42.37], [-6.89, 1.09, 42.37], [-8.37, 5.24, 42.37], [-6.89, 3.86, 42.37], [-6.89, 0.99, 40.24], [-8.37, 5.14, 40.24], [-6.89, 3.76, 40.24], [-8.37, 2.38, 40.24], [-8.37, 5.04, 38.12], [-6.89, 3.66, 38.12], [-8.37, 2.28, 38.12], [-6.89, 0.89, 38.12], [-6.89, 3.56, 35.99], [-8.37, 2.18, 35.99], [-6.89, 0.79, 35.99], [-8.37, 4.94, 35.99], [-8.37, 2.08, 33.86], [-6.89, 0.69, 33.86], [-8.37, 4.84, 33.86], [-6.89, 3.46, 33.86], [-6.89, 0.59, 31.74], [-8.37, 4.74, 31.74], [-6.89, 3.36, 31.74], [-8.37, 1.98, 31.74], [-8.36, 4.62, 29.69], [-6.88, 3.24, 29.67], [-8.36, 1.85, 29.69], [-6.88, 0.48, 29.66], [-6.87, 3.11, 27.58], [-8.37, 1.76, 27.59], [-6.88, 0.36, 27.56], [-8.37, 4.53, 27.6], [-5.45, 1.64, 25.36], [-6.94, 0.24, 25.46], [-5.44, 4.37, 25.56], [-6.93, 3.02, 25.55], [-11.33, 5.44, 46.62], [-9.85, 4.06, 46.62], [-11.33, 2.68, 46.62], [-9.85, 1.29, 46.62], [-9.85, 3.96, 44.49], [-11.33, 2.58, 44.49], [-9.85, 1.19, 44.49], [-11.33, 5.34, 44.49], [-11.33, 2.48, 42.37], [-9.85, 1.09, 42.37], [-11.33, 5.24, 42.37], [-9.85, 3.86, 42.37], [-9.85, 0.99, 40.24], [-11.33, 5.14, 40.24], [-9.85, 3.76, 40.24], [-11.33, 2.38, 40.24], [-11.33, 5.04, 38.12], [-9.85, 3.66, 38.12], [-11.33, 2.28, 38.12], [-9.85, 0.89, 38.12], [-9.85, 3.56, 35.99], [-11.33, 2.18, 35.99], [-9.85, 0.79, 35.99], [-11.33, 4.94, 35.99], [-11.33, 2.08, 33.86], [-9.85, 0.69, 33.86], [-11.33, 4.84, 33.86], [-9.85, 3.46, 33.86], [-9.85, 0.59, 31.74], [-11.33, 4.74, 31.74], [-9.85, 3.36, 31.74], [-11.33, 1.98, 31.74], [-11.34, 4.62, 29.69], [-9.85, 3.24, 29.69], [-11.34, 1.86, 29.68], [-9.85, 0.48, 29.68], [-9.85, 3.12, 27.64], [-11.34, 1.76, 27.59], [-9.85, 0.35, 27.62], [-11.34, 4.53, 27.6], [-8.41, 1.65, 25.62], [-9.85, 0.24, 25.55], [-8.4, 4.36, 25.65], [-9.85, 3.02, 25.61]], "largest_force_eV_per_A": 0.149}, "notes_on_the_results": {"warnings": ["Alone, the slab of CrN has states deep in its gap, as a face that isn't fully reconstructed does. Its bare levels, the dipole and the work may therefore be far from a real surface's, and so may the line-up where the crystals hardly bond.", "The joined cell has next to no gap in r²SCAN, so the offsets depend on how the states there are filled."]}, "run_times": ["structure search with the learned potential PET-MAD and D3 (248 atoms): 594 s on 16 vCPUs (AMD EPYC).", "r²SCAN+rVV10 potentials and edges of a bulk crystal in our DFT code, 2 runs (4 atoms): 5 to 8 s each on 16 vCPUs (AMD EPYC).", "HSE06 band edges of a bulk crystal in our DFT code, 2 runs (4 atoms): 6 to 26 s each on 16 vCPUs (AMD EPYC, Intel Xeon).", "r²SCAN+rVV10 relaxation of a slab in our DFT code (248 atoms): 3,479 s on 60 vCPUs (Intel Xeon).", "r²SCAN+rVV10 single point of a slab in our DFT code (248 atoms): 356 s on 60 vCPUs (Intel Xeon).", "r²SCAN+rVV10 relaxation of a slab in our DFT code, 2 runs (72 to 176 atoms): 62 to 820 s each on 16 vCPUs (AMD EPYC, Intel Xeon).", "r²SCAN+rVV10 single point of a slab in our DFT code, 2 runs (72 to 176 atoms): 46 to 213 s each on 16 vCPUs (AMD EPYC, Intel Xeon)."]}